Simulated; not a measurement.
{"material": "P-62m TaN(11-20) on F-43m CdS(100)", "family": "metals on semiconductors and insulators", "design": {"substrate": "CdS F-43m", "film": "TaN", "fit": 1}, "method": "One abrupt interface between two stoichiometric slabs in vacuum, at 0 K, with the film strained to the substrate. Indices are on the axes of each space group's standard setting. Each crystal was relaxed beforehand in r²SCAN+rVV10 in VASP. The learned potential PET-MAD ranked its faces and endings, and with D3 chose the arrangement, and but for magnetic metals and some other magnets set the film's thinning and inner displacements and each slab's far face, which DFT holds as they are. r²SCAN+rVV10 in our DFT code (PAW, 480 eV, dipole correction) relaxed up to 6 Å on each side of the interface, and the same atoms of each slab alone, for up to three pairs of endings. The values are those of the pair with the highest work of separation less the cost of its two cuts, which is the potential's less what the bare slabs gain in DFT. That pair's bare film is then compared, by its shape, with a table, made once beforehand, of the substrates that this library's calculations relaxed for the same cut of its face. Here the most like of them lies clearly above the lowest in a cell that tiles this one, of those with no more paired anions. So the film is also started from that lowest slab, strained to fit, and relaxed and run in the same way as the search's. It ends 0.45 J/m² lower, so the work of separation, the film's bare levels and the dipole are that film's. Band edges are those of the unstrained bulk crystals in HSE06, plus any spin–orbit shift, lined up by the atoms' potentials in each slab's middle, and followed to the interface along any field there. The spin–orbit shifts of CdS are from r²SCAN in VASP.", "check_against_measurements": {"summary": "The barriers were compared with published measurements on 249 pairs, whatever face was measured and with a pair's two barriers related by its measured gap, and were 0.45 eV off for electrons and 0.53 for holes (root mean square), with the largest misses on wide gaps. Their differences between two substrates under one metal beat predicting none, though for electrons only narrowly without the gaps of over 5 eV, but those between two metals on one substrate didn't: they were 0.44 eV off against 0.38, though 70% of those measured at 0.2 eV or more had the right sign. The works were compared with those of 62 pairs, mostly from liquid drops on ceramics or glass and then raised by 28% (the median by which the solid metals' calculated surface energies exceed their liquids' measured surface tensions), and were 0.76 J/m² too high on average, most of all on nitrides, SiC and diamond, and their differences were worse than predicting none (1.04 against 0.54 J/m²). The dipole is unchecked. Where two metals' barriers were calculated to differ by 0.65 eV or more, the measured difference was typically a third of that, so a ranking of metals is the calculation's, and may not hold in real contacts. The 25 electron barriers that were calculated at 0.6 eV or less, with 1.5 eV or more for holes, were 0.5 eV too low on average. About a fifth of the library was added after this comparison: most of its magnets, ordered alloys and semimetals, every crystal of over 24 atoms, and those with Pr, Nd or a noble gas. Eleven electron barriers with those metals, seven of them Cr's, were then 0.77 eV off, or 0.43 without Cr on BN, which was 2.2 eV too low. Three more were stopped unfinished.", "properties": {"electron barrier": {"bar": "missed, with an error in a change of substrate of 0.63 eV, against a bar of 0.40 and 1.31 for predicting no change", "least_change_taken_as_resolved": "0.65 eV"}, "hole barrier": {"bar": "missed, with an error in a change of substrate of 0.80 eV, against a bar of 0.40 and 1.71 for predicting no change", "least_change_taken_as_resolved": "0.8 eV"}}, "failed": {"a barrier's change between two metals on one substrate": "an error of 0.44 eV, against a bar of 0.40 and 0.38 for predicting no change", "work of separation": "an error in a change of 1.04 J/m², against a bar of 0.45 and 0.54 for predicting no change"}}, "known_limit": "Against measurements of liquid metals on crystals with a gap, this method's works of separation did worse than predicting no change. They are those of ideal, clean faces, and can be many times the measured ones, above all on diamond, SiC and nitrides. Our DFT code often warns that a k-mesh, which is shifted off Γ, lacks the crystal's symmetry. For 107 bulk crystals with that warning, the HSE06 gaps were within 0.1 eV of VASP's. Its effect on the slabs is untested.", "warnings": ["Nothing tests how far the two crystals would react in time, or whether this interface could be grown. Other faces, endings or oxygen contents can give very different values."], "caution": "Some of these results are doubtful; see the notes after them.", "substrate": {"formula": "CdS", "space_group": "F-43m", "lattice_lengths_A": [5.862, 5.862, 5.862], "face": "(100)", "cells_in_the_ending": 2, "outer_planes_before_relaxing": "Cd, S₂ at 1.5 Å, Cd₂ at 2.9 Å", "on_the_relaxed_bare_face": "each element's outermost atom lies at a depth of 0.0 Å for Cd and 0.2 Å for S", "hse06_gap_eV": 2.11, "r2scan_rvv10_gap_without_spin_orbit_coupling_eV": 1.5, "spin_orbit_coupling_included": true, "bare_ionisation_energy_eV": 6.21, "bare_electron_affinity_eV": 4.1}, "film": {"formula": "TaN", "space_group": "P-62m", "lattice_lengths_A": [5.193, 5.193, 2.905], "face": "(11-20)", "cells_in_the_ending": 1, "outer_planes_before_relaxing": "N₂, N at 0.5 Å, Ta₃ at 1.0 Å, N₂ at 2.6 Å", "on_the_relaxed_bare_face": "each element's outermost atom lies at a depth of 0.0 Å for N and 0.6 Å for Ta", "note": "The lattice lengths are the unstrained crystal's, and the bare levels the strained film's.", "bare_work_function_eV": 5.09}, "fit": "4 cells of TaN(11-20) on 6 of CdS(100), with [0001] along [001], in 103.1 Å² and 216 atoms; the film is strained by +0.9% and −2.2% in the plane and +1.0% along its normal", "values": {"electron_barrier_eV": null, "hole_barrier_eV": null, "work_of_separation_J_per_m2": null, "shortest_distance_across_A": 2.36, "interface_dipole_eV": null}, "standard_errors": {"electron_barrier_eV": null, "hole_barrier_eV": null, "interface_dipole_eV": null}, "definitions": {"electron_barrier_eV": "The substrate's conduction edge less the Fermi level.", "hole_barrier_eV": "The Fermi level less the substrate's valence edge.", "work_of_separation_J_per_m2": "The energy to part the interface into two relaxed slabs, with the film still strained.", "shortest_distance_across_A": "The shortest distance between an atom of the substrate and one of the film.", "interface_dipole_eV": "How far joining raises the film's levels against the substrate's, from where a common vacuum level puts them.", "standard_errors": "Rough allowances for tied endings, a field in a slab, charge in r²SCAN's bands or a semimetal's gap on the k-mesh. They aren't statistical, and leave out the method's own error."}, "search": ["CdS(100) is made neutral by a partly filled outer plane, and ends, before relaxing and in 2 cells of its face, in Cd, S₂ at 1.5 Å, Cd₂ at 2.9 Å", "TaN ends, before relaxing and in one cell of its face, in N₂, N at 0.5 Å, Ta₃ at 1.0 Å, N₂ at 2.6 Å"], "other_endings": null, "bonding": "shortest distance across 2.36 Å (N–Cd, the film's atom first); contacts within 1.17 times their covalent radii and 0.7 Å of both atoms' shortest: N–Cd 2.9 per nm² at 2.36–2.51 Å", "structure": {"cell_A": [[4.145, 4.145, 0.0], [-12.435, 12.435, 0.0], [0.0, 0.0, 50.4]], "symbols": "Cd S S Cd Cd S S Cd Cd S S Cd Cd S S Cd Cd S S Cd Cd S S Cd Cd S S Cd Cd S S Cd Cd S S Cd Cd S S Cd Cd S S Cd Cd S S Cd Cd S S Cd Cd S S Cd Cd S S Cd Cd S S Cd Cd S S Cd Cd S S Cd Cd S S Cd Cd S S Cd Cd S S Cd Cd S S Cd Cd S S Cd Cd S S Cd Ta Ta Ta N N N Ta Ta Ta N N N Ta Ta Ta N N N Ta Ta Ta N N N Ta Ta Ta N N N Ta Ta Ta N N N Ta Ta Ta N N N Ta Ta Ta N N N Ta Ta Ta N N N Ta Ta Ta N N N Ta Ta Ta N N N Ta Ta Ta N N N Ta Ta Ta N N N Ta Ta Ta N N N Ta Ta Ta N N N Ta Ta Ta N N N Ta Ta Ta N N N Ta Ta Ta N N N Ta Ta Ta N N N Ta Ta Ta N N N", "substrate_atoms": 96, "positions_from_the_learned_potential_A": [[0.0, 8.28, 7.66], [1.82, 4.14, 7.87], [-1.82, 4.14, 7.87], [-10.36, 14.5, 9.36], [2.07, 6.22, 9.36], [0.0, 2.06, 10.84], [-0.0, 6.23, 10.84], [-0.0, 0.0, 12.29], [-0.0, 4.15, 12.29], [2.07, 4.15, 13.76], [-2.07, 4.15, 13.76], [-2.07, 6.22, 15.22], [-2.07, 2.07, 15.22], [-0.0, 2.07, 16.69], [-0.0, 6.22, 16.69], [-4.15, 4.15, 18.15], [-0.0, 4.15, 18.15], [2.07, 4.15, 19.62], [-2.07, 4.15, 19.62], [2.07, 2.07, 21.08], [-2.07, 2.07, 21.08], [-0.0, 2.07, 22.55], [-0.0, 6.22, 22.55], [-4.15, 4.15, 24.01], [-0.0, 4.15, 24.01], [2.06, 4.17, 25.43], [-2.06, 4.17, 25.46], [-2.08, 6.24, 26.98], [-2.06, 2.1, 26.95], [0.03, 1.81, 28.35], [0.02, 6.47, 28.38], [0.07, 4.15, 28.81], [-4.14, 12.43, 7.66], [-2.32, 8.29, 7.87], [-5.96, 8.29, 7.87], [-2.07, 6.21, 9.36], [-2.07, 10.36, 9.36], [-4.14, 6.21, 10.84], [-4.15, 10.38, 10.84], [-4.15, 4.15, 12.29], [-4.15, 8.29, 12.29], [-2.07, 8.29, 13.76], [-6.22, 8.29, 13.76], [-6.22, 10.36, 15.22], [-6.22, 6.22, 15.22], [-4.15, 6.22, 16.69], [-4.15, 10.36, 16.69], [-8.29, 8.29, 18.15], [-4.15, 8.29, 18.15], [-2.07, 8.29, 19.62], [-6.22, 8.29, 19.62], [-2.07, 6.22, 21.08], [-6.22, 6.22, 21.08], [-4.15, 6.22, 22.55], [-4.15, 10.36, 22.55], [-8.29, 8.29, 24.01], [-4.15, 8.29, 24.01], [-2.08, 8.29, 25.45], [-6.21, 8.29, 25.45], [-6.22, 10.33, 26.98], [-2.07, 10.36, 26.95], [-4.16, 6.01, 28.41], [-4.13, 10.59, 28.4], [-4.15, 8.3, 29.05], [-8.29, 16.57, 7.66], [-6.47, 12.43, 7.87], [-10.11, 12.43, 7.87], [-6.22, 10.36, 9.36], [-6.22, 14.51, 9.36], [-8.29, 10.35, 10.84], [-8.29, 14.52, 10.84], [-8.29, 8.29, 12.29], [-8.29, 12.44, 12.29], [-6.22, 12.44, 13.76], [-10.36, 12.44, 13.76], [-10.36, 14.51, 15.22], [-10.36, 10.36, 15.22], [-8.29, 10.36, 16.69], [-8.29, 14.51, 16.69], [-8.29, 16.58, 18.15], [-8.29, 12.44, 18.15], [-6.22, 12.44, 19.62], [-10.36, 12.44, 19.62], [-6.22, 10.36, 21.08], [-10.36, 10.36, 21.08], [-8.29, 10.36, 22.55], [-8.29, 14.51, 22.55], [-8.29, 16.58, 24.01], [-8.29, 12.44, 24.01], [-6.23, 12.4, 25.46], [-10.35, 12.41, 25.43], [2.07, 2.07, 26.87], [-6.22, 14.48, 26.94], [-8.31, 10.12, 28.39], [-8.32, 14.79, 28.33], [-8.38, 12.46, 28.81], [-7.25, 11.4, 42.74], [-2.05, 8.27, 42.4], [-4.18, 10.39, 42.39], [-4.15, 8.29, 42.43], [-2.15, 6.29, 41.5], [-6.16, 10.3, 41.49], [-4.15, 8.3, 40.09], [-5.19, 11.41, 39.9], [-1.04, 7.26, 39.9], [-7.26, 11.41, 39.34], [-5.33, 9.47, 38.94], [-2.98, 7.12, 38.94], [-7.26, 11.41, 37.35], [-2.07, 8.29, 37.32], [-4.16, 10.37, 37.32], [-4.15, 8.3, 36.76], [-2.25, 6.38, 36.28], [-6.05, 10.21, 36.27], [-4.15, 8.3, 34.72], [-5.17, 11.4, 34.69], [-1.05, 7.26, 34.7], [-7.25, 11.4, 34.1], [-5.35, 9.51, 33.67], [-2.95, 7.08, 33.67], [-7.25, 11.42, 32.05], [-2.03, 8.26, 32.03], [-4.18, 10.43, 31.99], [-4.15, 8.3, 31.48], [-2.24, 6.41, 31.15], [-6.06, 10.19, 31.16], [-1.04, 5.18, 42.74], [-8.27, 14.49, 42.4], [2.04, 4.18, 42.39], [2.07, 2.08, 42.43], [-8.36, 12.51, 41.5], [0.06, 4.08, 41.49], [2.06, 2.08, 40.09], [1.03, 5.19, 39.9], [-7.26, 13.48, 39.9], [-1.04, 5.19, 39.34], [0.89, 3.26, 38.94], [-9.19, 13.34, 38.94], [-1.04, 5.19, 37.35], [-8.29, 14.51, 37.32], [2.06, 4.16, 37.32], [2.07, 2.08, 36.76], [-8.47, 12.6, 36.28], [0.17, 3.99, 36.27], [2.07, 2.08, 34.72], [1.04, 5.19, 34.69], [-7.26, 13.48, 34.69], [-1.05, 5.19, 34.1], [0.85, 3.29, 33.66], [-9.15, 13.3, 33.66], [-1.05, 5.19, 32.05], [-8.26, 14.51, 31.98], [2.06, 4.18, 32.03], [2.07, 2.08, 31.54], [-8.49, 12.61, 31.11], [0.19, 3.99, 31.12], [-9.33, 9.33, 42.74], [-4.13, 6.2, 42.4], [-6.25, 8.32, 42.39], [-6.22, 6.22, 42.43], [-0.07, 8.36, 41.5], [-4.08, 12.37, 41.49], [-6.23, 6.23, 40.09], [-7.26, 9.33, 39.9], [-3.12, 5.19, 39.9], [-5.19, 13.48, 39.34], [-3.26, 11.55, 38.94], [-5.05, 5.05, 38.94], [-9.33, 9.33, 37.35], [-4.15, 6.22, 37.32], [-6.23, 8.3, 37.32], [-2.08, 10.37, 36.76], [-0.18, 8.46, 36.28], [-8.12, 8.14, 36.27], [-6.22, 6.22, 34.72], [-7.25, 9.33, 34.7], [-3.12, 5.19, 34.69], [-9.33, 9.34, 34.08], [-7.43, 7.43, 33.68], [-5.01, 5.02, 33.68], [-9.34, 9.36, 32.02], [-4.11, 6.17, 31.98], [-6.26, 8.34, 32.03], [-6.22, 6.23, 31.56], [-0.21, 8.45, 31.16], [-8.09, 8.15, 31.17], [-3.11, 3.11, 42.74], [-10.34, 12.42, 42.4], [-0.03, 2.1, 42.39], [-0.0, 0.0, 42.43], [-6.29, 14.58, 41.5], [2.13, 6.16, 41.49], [-0.01, 0.01, 40.09], [-1.04, 3.12, 39.9], [-9.33, 11.41, 39.9], [1.03, 7.26, 39.34], [2.96, 5.33, 38.94], [-11.27, 11.27, 38.94], [-3.11, 3.12, 37.35], [-10.36, 12.44, 37.32], [-0.01, 2.08, 37.32], [4.14, 4.15, 36.76], [-6.4, 14.68, 36.28], [-1.9, 1.92, 36.27], [-0.0, 0.01, 34.73], [-1.03, 3.11, 34.69], [-9.33, 11.41, 34.69], [1.03, 7.26, 34.08], [-1.21, 1.22, 33.68], [-7.09, 15.37, 33.67], [-3.1, 3.11, 32.02], [-10.35, 12.42, 32.03], [-0.03, 2.09, 31.98], [-0.0, 0.01, 31.57], [-10.55, 10.58, 31.13], [2.25, 6.02, 31.14]], "relaxed_positions_A": [[0.0, 8.28, 7.66], [1.82, 4.14, 7.87], [-1.82, 4.14, 7.87], [-10.36, 14.5, 9.36], [2.07, 6.22, 9.36], [0.0, 2.06, 10.84], [-0.0, 6.23, 10.84], [0.0, 0.0, 12.29], [0.0, 4.15, 12.29], [2.07, 4.15, 13.76], [-2.07, 4.15, 13.76], [-2.07, 6.22, 15.22], [-2.07, 2.07, 15.22], [0.0, 2.07, 16.69], [0.0, 6.22, 16.69], [-4.15, 4.15, 18.15], [0.0, 4.15, 18.15], [2.07, 4.15, 19.62], [-2.07, 4.15, 19.62], [2.07, 2.07, 21.08], [-2.07, 2.07, 21.08], [0.0, 2.07, 22.55], [0.0, 6.22, 22.55], [-4.15, 4.15, 24.01], [0.0, 4.15, 24.01], [2.06, 4.17, 25.45], [-2.06, 4.16, 25.48], [-2.08, 6.23, 26.98], [-2.05, 2.08, 26.96], [0.04, 1.77, 28.4], [0.02, 6.47, 28.42], [0.06, 4.12, 28.76], [-4.14, 12.43, 7.66], [-2.32, 8.29, 7.87], [-5.96, 8.29, 7.87], [-2.07, 6.21, 9.36], [-2.07, 10.36, 9.36], [-4.14, 6.21, 10.84], [-4.15, 10.38, 10.84], [-4.15, 4.15, 12.29], [-4.15, 8.29, 12.29], [-2.07, 8.29, 13.76], [-6.22, 8.29, 13.76], [-6.22, 10.36, 15.22], [-6.22, 6.22, 15.22], [-4.15, 6.22, 16.69], [-4.15, 10.36, 16.69], [-8.29, 8.29, 18.15], [-4.15, 8.29, 18.15], [-2.07, 8.29, 19.62], [-6.22, 8.29, 19.62], [-2.07, 6.22, 21.08], [-6.22, 6.22, 21.08], [-4.15, 6.22, 22.55], [-4.15, 10.36, 22.55], [-8.29, 8.29, 24.01], [-4.15, 8.29, 24.01], [-2.08, 8.28, 25.47], [-6.21, 8.3, 25.47], [-6.21, 10.35, 26.98], [-2.07, 10.36, 26.92], [-4.18, 5.98, 28.43], [-4.12, 10.61, 28.43], [-4.15, 8.29, 28.93], [-8.29, 16.57, 7.66], [-6.47, 12.43, 7.87], [-10.11, 12.43, 7.87], [-6.22, 10.36, 9.36], [-6.22, 14.51, 9.36], [-8.29, 10.35, 10.84], [-8.29, 14.52, 10.84], [-8.29, 8.29, 12.29], [-8.29, 12.44, 12.29], [-6.22, 12.44, 13.76], [-10.36, 12.44, 13.76], [-10.36, 14.51, 15.22], [-10.36, 10.36, 15.22], [-8.29, 10.36, 16.69], [-8.29, 14.51, 16.69], [-8.29, 16.58, 18.15], [-8.29, 12.44, 18.15], [-6.22, 12.44, 19.62], [-10.36, 12.44, 19.62], [-6.22, 10.36, 21.08], [-10.36, 10.36, 21.08], [-8.29, 10.36, 22.55], [-8.29, 14.51, 22.55], [-8.29, 16.58, 24.01], [-8.29, 12.44, 24.01], [-6.23, 12.42, 25.48], [-10.35, 12.42, 25.45], [2.07, 2.07, 26.89], [-6.24, 14.5, 26.96], [-8.31, 10.11, 28.42], [-8.33, 14.82, 28.4], [-8.35, 12.46, 28.76], [-7.25, 11.4, 42.71], [-2.05, 8.27, 42.37], [-4.17, 10.39, 42.36], [-4.14, 8.29, 42.41], [-2.14, 6.29, 41.47], [-6.15, 10.3, 41.46], [-4.15, 8.3, 40.06], [-5.19, 11.4, 39.87], [-1.04, 7.26, 39.87], [-7.26, 11.41, 39.31], [-5.32, 9.47, 38.91], [-2.97, 7.12, 38.91], [-7.26, 11.4, 37.32], [-2.07, 8.29, 37.29], [-4.15, 10.37, 37.29], [-4.15, 8.29, 36.73], [-2.25, 6.38, 36.25], [-6.04, 10.21, 36.25], [-4.15, 8.29, 34.69], [-5.17, 11.4, 34.67], [-1.05, 7.27, 34.67], [-7.25, 11.4, 34.12], [-5.35, 9.51, 33.65], [-2.95, 7.08, 33.65], [-7.26, 11.4, 32.07], [-2.04, 8.27, 32.0], [-4.17, 10.42, 31.95], [-4.15, 8.29, 31.44], [-2.23, 6.39, 31.15], [-6.07, 10.2, 31.15], [-1.03, 5.18, 42.71], [-8.27, 14.49, 42.37], [2.04, 4.17, 42.36], [2.08, 2.07, 42.41], [-8.36, 12.51, 41.47], [0.06, 4.08, 41.46], [2.07, 2.08, 40.06], [1.03, 5.19, 39.87], [-7.26, 13.48, 39.87], [-1.04, 5.19, 39.31], [0.89, 3.25, 38.91], [-9.19, 13.34, 38.91], [-1.04, 5.19, 37.32], [-8.29, 14.51, 37.29], [2.07, 4.15, 37.29], [2.07, 2.08, 36.73], [-8.47, 12.6, 36.25], [0.17, 3.99, 36.25], [2.07, 2.08, 34.68], [1.04, 5.19, 34.67], [-7.26, 13.48, 34.67], [-1.04, 5.19, 34.12], [0.85, 3.3, 33.65], [-9.14, 13.29, 33.65], [-1.04, 5.19, 32.07], [-8.26, 14.5, 31.96], [2.06, 4.18, 32.0], [2.07, 2.08, 31.53], [-8.47, 12.6, 31.11], [0.17, 3.99, 31.11], [-9.32, 9.33, 42.71], [-4.12, 6.2, 42.37], [-6.25, 8.32, 42.36], [-6.21, 6.22, 42.41], [-0.07, 8.36, 41.47], [-4.08, 12.37, 41.46], [-6.22, 6.23, 40.06], [-7.26, 9.33, 39.87], [-3.11, 5.19, 39.87], [-5.19, 13.48, 39.31], [-3.25, 11.54, 38.91], [-5.05, 5.05, 38.91], [-9.33, 9.33, 37.32], [-4.14, 6.22, 37.29], [-6.22, 8.3, 37.29], [-2.07, 10.37, 36.73], [-0.18, 8.46, 36.25], [-8.12, 8.13, 36.25], [-6.22, 6.22, 34.69], [-7.24, 9.32, 34.67], [-3.13, 5.19, 34.67], [-9.33, 9.33, 34.12], [-7.43, 7.43, 33.66], [-5.01, 5.01, 33.66], [-9.33, 9.35, 32.06], [-4.12, 6.17, 31.95], [-6.25, 8.32, 32.0], [-6.22, 6.22, 31.53], [-0.18, 8.44, 31.17], [-8.11, 8.15, 31.17], [-3.11, 3.11, 42.71], [-10.34, 12.41, 42.37], [-0.03, 2.1, 42.36], [0.0, 0.0, 42.41], [-6.29, 14.58, 41.47], [2.14, 6.15, 41.46], [-0.0, 0.01, 40.06], [-1.04, 3.11, 39.87], [-9.33, 11.4, 39.87], [1.03, 7.26, 39.31], [2.97, 5.33, 38.91], [-11.26, 11.27, 38.91], [-3.11, 3.11, 37.32], [-10.36, 12.43, 37.29], [-0.01, 2.08, 37.29], [4.14, 4.15, 36.73], [-6.4, 14.67, 36.25], [-1.9, 1.92, 36.25], [-0.0, 0.0, 34.68], [-1.03, 3.11, 34.67], [-9.33, 11.4, 34.67], [1.03, 7.26, 34.12], [-1.22, 1.23, 33.66], [-7.08, 15.36, 33.66], [-3.11, 3.1, 32.06], [-10.35, 12.41, 32.0], [-0.03, 2.09, 31.96], [-0.0, 0.0, 31.57], [-10.53, 10.56, 31.13], [2.24, 6.03, 31.13]], "largest_force_eV_per_A": 0.049}, "notes_on_the_results": {"warnings": ["CdS's bare levels, and so the dipole, are those of its partly filled plane, and may be far from a real surface's. So may the line-up, where the crystals hardly bond.", "The Fermi level has reached r²SCAN's own valence band, whose carriers hold it back, so the barriers are less sure. The edges are read just behind the relaxed atoms.", "Alone, the slab of CdS has rearranged, moving an atom of Cd by 1.2 Å, much as in the joined cell. Its bare levels are that slab's, and the work is measured against it.", "Alone, the slab of TaN has rearranged, moving an atom of Ta by 1.5 Å. Its bare levels are that slab's, and the work is measured against it.", "The joined cell is the search's own, and wasn't started again from the lower bare film, so it may not be the lowest. A lower one would have a higher work, and could have another line-up and dipole.", "The comparison with measurements had each search's own bare slabs and joined cell, so it doesn't test a work that is found this way."], "why_null": "Values of other_endings, work_of_separation_J_per_m2, electron_barrier_eV, hole_barrier_eV and interface_dipole_eV that aren't known to be sound are left out."}, "run_times": ["structure search with the learned potential PET-MAD and D3 (216 atoms): 548 s on 16 vCPUs (AMD EPYC).", "r²SCAN+rVV10 potentials and edges of a bulk crystal in our DFT code (2 atoms): 13 s on 16 vCPUs (Intel Xeon).", "HSE06 band edges of a bulk crystal in our DFT code (2 atoms): 7 s on 16 vCPUs (Intel Xeon).", "r²SCAN+rVV10 relaxation of a slab in our DFT code, 5 runs (96 to 216 atoms): 121 to 3,927 s each on 16 vCPUs (AMD EPYC).", "r²SCAN+rVV10 single point of a slab in our DFT code, 2 runs (216 atoms): 286 to 393 s each on 60 vCPUs (Intel Xeon).", "r²SCAN+rVV10 single point of a slab in our DFT code, 3 runs (96 to 120 atoms): 134 to 195 s each on 16 vCPUs (AMD EPYC).", "r²SCAN+rVV10 relaxation of the film that starts from the table's slab in our DFT code (120 atoms): 831 s on 16 vCPUs (Intel Xeon).", "r²SCAN+rVV10 single point of the film that starts from the table's slab in our DFT code (120 atoms): 268 s on 16 vCPUs (Intel Xeon).", "HSE06 band edges of CdS, at listed points and over the zone, in our DFT code (2 atoms): 10 s on 16 vCPUs (AMD EPYC)."]}